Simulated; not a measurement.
{"formula": "LaYSi", "space_group": "I4/mmm", "property": "magnetic ground state among collinear orders", "method": {"name": "r²SCAN", "program": "dft", "known_error": "On metals with no moment on V to Ni or in an f shell in our tests, it told rightly whether a magnet has a net moment or is an antiferromagnet in 4 of 7, gave moments to 7 of 18 that have no magnetic order, and made weak magnets' moments several times too large. Its competing phases and elements may have used any of our builds. Put on one zero, their energies agreed within 0.13 meV per atom in nine of ten, but about one magnetic run in fifty ended in another state."}, "notes": ["The moments are spins alone, and a site's is that within a sphere whose radius is about 0.4 of its atom's shortest bond.", "The polarisation is averaged over about 0.1 eV.", "r²SCAN can give a metal moments that are too large, or that the real one lacks, and can choose the wrong order."], "caution": "Some of these results are doubtful; see the notes after them.", "values": {"magnetic_order": "ferromagnetic", "kind_of_order_is_decided_in_this_method": true, "net_moment_μB_per_formula_unit": 0.94, "magnetisation_T": 0.13, "site_moments_μB": {"La": 0.25, "Y": 0.15, "Si": -0.05}, "spin_polarisation_at_fermi_level_percent": 42, "list_of_orders": [{"order": "parallel spins", "energy_meV_per_magnetic_atom": 0}, {"order": "spins opposed in all of the La–La pairs at 6.03 Å (no moment on Y)", "energy_meV_per_magnetic_atom": 8.2}, {"order": "no moments", "energy_meV_per_magnetic_atom": 37}]}, "structure": {"cell": {"a": 4.522, "c": 16.634}, "sites": [["La", "4e", 0, 0, 0.1812], ["Y", "4c", 0, 0.5, 0], ["Si", "4e", 0, 0, 0.3754]], "relaxed_in": "r²SCAN", "starting_structure": "a guess, made by putting other elements into another crystal's structure, and relaxing or resizing it with learned potentials"}, "ground_state": {"method": "r²SCAN", "program": "dft", "energy_above_hull_meV_per_atom": 35}, "notes_on_the_results": {"notes": ["By their coarse meshes of k-points, the list's energies can be several meV off.", "This is the lowest state found from 11 collinear starts. The list's distances and energies, per La or Y atom, are from rougher runs with fewer k-points, on the structure relaxed from parallel spins. With the two compared states relaxed and with the full k-points, the best other state lies 7.8 meV per La or Y atom higher."]}}